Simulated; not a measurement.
{"film": "amorphous InGaZnO₄ (cooled at 270 K/ps)", "defect": "one H in an oxygen vacancy", "series": "Single H atoms in oxygen vacancies in amorphous InGaZnO₄ (cooled at 270 K/ps), from site to site", "method": "Plane-wave PAW DFT in our DFT code, at the one k-point (¼, ¼, ¼) and at the film's own fixed lattice. r²SCAN found the structures, with the middle of a smooth cutoff at 330 eV in the searches and then at 540 eV. HSE06, DD-PBE0 and HISS are single points at those structures, at 510 eV. DD-PBE0 has 1/ε∞ = 0.279 of exact exchange, by the film's calculated ε∞, and HISS is a double range-separated hybrid. An even number of electrons was relaxed without spin, and then tested for a lower magnetic state in r²SCAN, but in the hybrids only at saddles with a narrow gap. \"HSE06, relaxed\" is no single point, but has each structure converged again in HSE06. At each charge DFT relaxed starting structures about the site, and for a full shell that stayed there a learned potential proposed more. The lowest form at the site was taken, which needn't be the lowest in the cell. Where hops were searched, it then settled, step by step, into any lower minimum that it reaches with its electrons kept, either over less than 0.2 eV or, if that minimum is no hop away, by a way no higher than its lowest hop. Values are for the settled form unless they say otherwise. Only forms with the H on metal were searched, and a hydroxyl beside trapped electrons may lie lower. Further electrons count as the defect's if a metal within 4.2 Å of the H has a good share of them, so their trap may be a new bond beside it. Some starts at −1 moved metals or an O by 1 to 3 Å to make room for one, and how fast such a form arises is unknown. The learned potential followed up only the first round of those starts, and only where that gave a new or lower form. A hop moves an O or H by over 1.5 Å to another site, or changes what an H is bonded to. It keeps any trapped electrons at every minimum and saddle on its way, and in r²SCAN has a barrier back of at least 0.15 eV. Its barrier is r²SCAN's highest saddle over the start, with no zero-point energy or correction for images. Where it has several, those within 0.1 eV of that one were tested too, and some lower ones, as where its prefactor is large. Its rate adds the waiting time over any of them that lengthens the wait by a quarter or more in some method. An untested one may still be the slowest. A rate is along that one way, and counts no time in any minimum but the start. A hop's end may fall further. A single hop may be undone, so these aren't the activation energies of diffusion. Climbing-image nudged elastic bands (NEBs) ran towards the likeliest neighbouring minima. A saddle was sought at each hump, and any that converged was relaxed down both sides, until saddles, or NEBs with no hump, joined the two ends, or a few rounds had run. The lowest hops found are given, with each sort of end in turn. Rates are from harmonic transition-state theory with quantum modes and no thermal expansion, times Skodje and Truhlar's tunnelling factor for a parabolic barrier. A prefactor is one saddle's rate divided by exp(−barrier/kT), so it includes the zero-point energy, which the barrier leaves out. Every method's rate has r²SCAN's prefactor, in which any other mode within 15 cm⁻¹ of zero counts as 15. The modes are the whole cell's, at the lower cutoff. Structures and charges are r²SCAN's. In, Ga and Zn count as bonded to O within 2.65, 2.35 and 2.5 Å, and to H within 2.45, 2.2 and 2.25. A bond to O is broken or made if it passes that by 0.15 Å on both sides. Coordinates are in Å from the O, the vacant site, the H or the middle of two H.", "film's_making": "The film is modelled by 8 cubic, periodic and stoichiometric cells of 168 atoms, with no surface and no hydrogen of their own. A learned potential cooled each from a melt, at 270 K/ps from 1,900 to 700 K, at no pressure. r²SCAN relaxed the cells to zero pressure, though a cube keeps a shear stress of about 1 GPa, and aged them: it put a vacancy (neutral, and +2) or a proton at each O, or a hydride beside each metal atom, relaxed, undid that and relaxed again, and kept any form that was over 0.04 eV lower with no O–O or metal–metal bond. A wider search can still find lower ones. A sputtered or ALD film isn't made so, and its structure may differ.", "known_errors": "At 34 sites r²SCAN's search was repeated with twice the effort and another seed. Of their 50 lowest barriers, 37 stayed within 0.05 eV. The rest moved by a median of 24%, and three several-fold, mostly as the defect began in another form. At the full cutoff and with opposite finite differences, 12 hops' r²SCAN prefactors moved by 0.08 of a decade (root mean square; 20%), but the harmonic approximation itself wasn't tested. Converged again in cells eight times as large, in r²SCAN at the lower cutoff, 61 barriers moved by 0.10 eV (root mean square; 12% of their mean), and most where the defect rearranges the film widely. Nine more had saddles whose filled level lay over r²SCAN's conduction edge or within 0.3 eV of it, and at least four of those ionised. Even with their electrons kept at the defect, the nine fell by 25% on average (17% in HSE06 at those structures), and two by over 75%. At the same structures, 31 r²SCAN barriers differed in VASP by 0.05 eV (root mean square; 6%). Against the RPA at the same structures, 36 barriers of defects with H were on average 12% lower in r²SCAN, and 7 to 8% in HSE06 and DD-PBE0, while HISS's scattered by 12%. For 24 of bare vacancies, the root mean square difference was 5% in HSE06 and DD-PBE0, 10% in r²SCAN and 14% in HISS.", "lab_check": "We found no measured barrier or rate that is known to be this defect's, so these values are unchecked. Models of films' anneals and transistors' drift that were built on like calculations have missed their tests against measurements.", "cell": {"atoms": "In24 Ga24 Zn24 O96", "side_Å": 13.01, "film's_density_g/cm³": 5.75}, "site": "cell 3, site 167 (In2Zn2), an O that was chosen at random, apart from its cell's others", "charges": [{"charge": "+1", "start": {"vacant_O_site_in_the_perfect_film": {"its_metals_(and_how_many_O_each_has)": "Zn at 1.87 Å (4 O), Zn at 1.98 Å (5 O), In at 2.08 Å (6 O), In at 2.22 Å (6 O)", "Bader_charge_e": -1.28, "electron's_potential_energy_over_the_mean_at_O_eV": 0.01}, "hydrogen_is": "H on metal", "hydrogen": [{"nearest_O_Å": 2.713, "its_metals": "Zn at 1.70 Å (4 O), Zn at 1.93 Å (4 O), In at 2.04 Å (5 O)", "Bader_charge_e": -0.47}]}, "search": "48 relaxations at neighbouring places, 33 NEBs and 41 saddles", "hops": [{"hop": "H moves among the metals", "saddles_on_the_way": 2, "H_moves_Å": [2.32], "film's_change": {"furthest_move": "In by 1.77 Å", "move_over_0.5_Å": "2 In, 3 O, 2 Zn and 1 Ga", "bonds_broken": "2 In–O, 1 Ga–O and 2 Zn–O", "bonds_made": "4 In–O and 3 Zn–O"}, "saddle": {"its_unstable_mode_moves_most": "H", "hydrogen": [{"nearest_O_Å": 2.522, "its_metals": "Zn at 1.81 Å (4 O), Zn at 2.05 Å (4 O), Ga at 2.18 Å (4 O)", "Bader_charge_e": -0.46}], "atoms_within_3.5_Å_of_the_moving_H_xyz": "H 0.00 0.00 0.00; Zn 0.76 0.78 -1.45; Zn -1.84 0.86 -0.29; Ga 1.30 0.36 1.71; O -0.48 2.36 -0.73; O 2.77 0.22 0.48; O 1.89 -0.88 -1.90; O -0.33 0.01 2.86; O 0.03 -2.94 -0.07; O 1.44 2.24 1.52; In -1.66 -2.36 -1.12; O -3.00 -0.81 -0.03; O -2.10 1.82 1.41", "imaginary_wavenumber_cm⁻¹": 338}, "end": {"hydrogen_is": "H on metal", "hydrogen": [{"nearest_O_Å": 2.781, "its_metals": "Ga at 1.55 Å (3 O)", "Bader_charge_e": -0.37}]}, "end_over_the_start_eV": {"r²SCAN": 0.7, "HSE06": 0.84, "DD-PBE0": 0.92, "HISS": 1.17, "HSE06, relaxed": 0.79}, "barrier_eV": {"r²SCAN": 1.15, "HSE06": 1.35, "DD-PBE0": 1.46, "HISS": 1.88, "HSE06, relaxed": 1.34}, "barrier's_range_across_methods": {"eV": 0.72, "percent_of_their_mean": 50}, "zero-point_change_eV": -0.19, "rates": {"100 °C": {"prefactor_THz": 62000.0, "log10_of_the_rate_per_second": {"r²SCAN": 1.2, "HSE06": -1.4, "DD-PBE0": -2.9, "HISS": -8.6, "HSE06, relaxed": -1.3}, "range_in_decades": 9.7, "H's_rate_over_D's": 1.7}, "250 °C": {"prefactor_THz": 26000.0, "log10_of_the_rate_per_second": {"r²SCAN": 5.3, "HSE06": 3.5, "DD-PBE0": 2.4, "HISS": -1.7, "HSE06, relaxed": 3.5}, "range_in_decades": 7.0, "H's_rate_over_D's": 1.4}, "400 °C": {"prefactor_THz": 18000.0, "log10_of_the_rate_per_second": {"r²SCAN": 7.6, "HSE06": 6.2, "DD-PBE0": 5.3, "HISS": 2.2, "HSE06, relaxed": 6.2}, "range_in_decades": 5.4, "H's_rate_over_D's": 1.4}}, "notes": ["Its prefactor is unusually large, as the modes are much softer at the saddle. The harmonic rate may be too high, or another of its saddles may limit it."]}, {"hop": "from H on metal to a hydroxyl", "saddles_on_the_way": 2, "H_moves_Å": [2.63], "film's_change": {"furthest_move": "In by 1.01 Å", "move_over_0.5_Å": "2 In, 3 O and 1 Zn", "bonds_broken": "2 In–O and 1 Ga–O", "bonds_made": "2 In–O and 1 Zn–O"}, "saddle": {"its_unstable_mode_moves_most": "H", "hydrogen": [{"nearest_O_Å": 1.41, "next_O_Å": 2.61, "between_those_O_Å": 2.91, "nearest_O's_metals": "Ga at 1.82 Å (4 O), Zn at 2.23 Å (5 O), In at 2.25 Å (5 O)", "its_metals": "Zn at 1.96 Å (5 O), Zn at 2.17 Å (4 O), In at 2.17 Å (5 O)", "Bader_charge_e": -0.09}], "atoms_within_3.5_Å_of_the_moving_H_xyz": "H 0.00 0.00 0.00; O 1.26 0.15 0.61; Zn 0.90 1.01 -1.41; Zn -1.73 1.31 0.08; In -1.30 -1.57 -0.75; O 0.29 -2.57 0.30; Ga 1.20 0.89 2.28; O 2.25 -0.49 -1.71; O -0.17 2.94 -0.37; O -3.03 -0.20 0.43; In 2.71 -1.49 0.08; O -0.23 0.61 3.40", "imaginary_wavenumber_cm⁻¹": 1324}, "end": {"hydrogen_is": "a hydroxyl", "hydrogen": [{"nearest_O_Å": 0.985, "next_O_Å": 1.81, "between_those_O_Å": 2.76, "nearest_O's_metals": "Ga at 1.82 Å (4 O), Zn at 2.02 Å (3 O)", "Bader_charge_e": 0.63}], "trapped_electrons": {"of_the_highest_filled_level": "Zn with 3 O has 18% (and gains 0.48 e), In with 5 O has 14% (and gains 0.49 e), Zn with 4 O has 7% (and gains 0.14 e)", "closest_of_those_metals": "Zn–Zn at 2.86 Å, against 3.17 in the perfect film"}}, "end_over_the_start_eV": {"r²SCAN": -0.16, "HSE06": -0.34, "DD-PBE0": -0.33, "HISS": -0.22, "HSE06, relaxed": -0.34}, "barrier_eV": {"r²SCAN": 1.16, "HSE06": 1.18, "DD-PBE0": 1.23, "HISS": 1.5, "HSE06, relaxed": 1.18}, "barrier's_range_across_methods": {"eV": 0.33, "percent_of_their_mean": 27}, "zero-point_change_eV": -0.1, "rates": {"100 °C": {"prefactor_THz": 1500.0, "log10_of_the_rate_per_second": {"r²SCAN": -0.5, "HSE06": -0.8, "DD-PBE0": -1.5, "HISS": -5.0, "HSE06, relaxed": -0.7}, "range_in_decades": 4.5, "H's_rate_over_D's": 4.5}, "250 °C": {"prefactor_THz": 360.0, "log10_of_the_rate_per_second": {"r²SCAN": 3.4, "HSE06": 3.1, "DD-PBE0": 2.7, "HISS": 0.1, "HSE06, relaxed": 3.2}, "range_in_decades": 3.2, "H's_rate_over_D's": 2.3}, "400 °C": {"prefactor_THz": 220.0, "log10_of_the_rate_per_second": {"r²SCAN": 5.7, "HSE06": 5.5, "DD-PBE0": 5.1, "HISS": 3.1, "HSE06, relaxed": 5.5}, "range_in_decades": 2.5, "H's_rate_over_D's": 1.8}}}, {"hop": "from H on metal to a hydroxyl", "saddles_on_the_way": 1, "H_moves_Å": [2.63], "film's_change": {"furthest_move": "Zn by 0.70 Å", "move_over_0.5_Å": "1 Zn", "bonds_broken": "1 Zn–O"}, "saddle": {"its_unstable_mode_moves_most": "H", "hydrogen": [{"nearest_O_Å": 1.422, "next_O_Å": 2.72, "between_those_O_Å": 2.87, "nearest_O's_metals": "In at 2.11 Å (5 O), In at 2.19 Å (6 O), In at 2.26 Å (6 O)", "its_metals": "Zn at 1.81 Å (3 O), In at 2.31 Å (5 O)", "Bader_charge_e": -0.01}], "atoms_within_3.5_Å_of_the_moving_H_xyz": "H 0.00 0.00 0.00; O 0.15 -0.15 -1.41; Zn 1.12 0.60 1.30; In -1.02 -1.57 1.35; In 1.85 -1.35 -1.09; In -1.38 1.49 -1.69; O 0.32 -2.70 -0.10; O 2.65 -0.61 0.67; O -2.62 -1.09 -0.01; O -2.12 2.08 0.27; O 0.21 2.72 -1.20; Zn -1.53 1.46 2.15; O 2.54 2.14 0.64; O 0.00 2.89 1.85", "imaginary_wavenumber_cm⁻¹": 1264}, "end": {"hydrogen_is": "a hydroxyl", "hydrogen": [{"nearest_O_Å": 0.975, "next_O_Å": 2.21, "between_those_O_Å": 2.77, "nearest_O's_metals": "In at 2.17 Å (5 O), In at 2.18 Å (6 O), In at 2.37 Å (6 O)", "Bader_charge_e": 0.59}], "trapped_electrons": {"of_the_highest_filled_level": "Zn with 2 O has 21% (and gains 0.62 e), Zn with 4 O has 11% (and gains 0.24 e), In with 5 O has 10% (and gains 0.33 e)", "closest_of_those_metals": "Zn–Zn at 2.55 Å, against 3.17 in the perfect film"}}, "end_over_the_start_eV": {"r²SCAN": 0.1, "HSE06": 0.03, "DD-PBE0": 0.05, "HISS": 0.15, "HSE06, relaxed": 0.02}, "barrier_eV": {"r²SCAN": 1.24, "HSE06": 1.34, "DD-PBE0": 1.4, "HISS": 1.61, "HSE06, relaxed": 1.33}, "barrier's_range_across_methods": {"eV": 0.37, "percent_of_their_mean": 27}, "zero-point_change_eV": -0.09, "rates": {"100 °C": {"prefactor_THz": 290.0, "log10_of_the_rate_per_second": {"r²SCAN": -2.3, "HSE06": -3.7, "DD-PBE0": -4.4, "HISS": -7.2, "HSE06, relaxed": -3.5}, "range_in_decades": 5.0, "H's_rate_over_D's": 3.7}, "250 °C": {"prefactor_THz": 90.0, "log10_of_the_rate_per_second": {"r²SCAN": 2.0, "HSE06": 1.0, "DD-PBE0": 0.5, "HISS": -1.5, "HSE06, relaxed": 1.1}, "range_in_decades": 3.5, "H's_rate_over_D's": 2.1}, "400 °C": {"prefactor_THz": 59.0, "log10_of_the_rate_per_second": {"r²SCAN": 4.5, "HSE06": 3.7, "DD-PBE0": 3.3, "HISS": 1.7, "HSE06, relaxed": 3.8}, "range_in_decades": 2.7, "H's_rate_over_D's": 1.8}}}]}], "note_on_the_runs": "A run of rough relaxations has up to four, with the time of all and the steps of the longest.", "run_times": ["rough r²SCAN relaxations of a search, in our DFT code, 17 runs (168 atoms): 285 to 687 s each on 8 vCPUs (AMD EPYC, Intel Xeon).", "rough r²SCAN bands, with their saddles and descents, in our DFT code, 33 runs (168 atoms): 97 to 2,325 s each on 8 vCPUs (AMD EPYC).", "r²SCAN saddle search and single point, in our DFT code, 3 runs (168 atoms): 314 to 323 s each on 8 vCPUs (AMD EPYC).", "single points in HSE06, DD-PBE0, HISS, with the search for lower states, in our DFT code, 6 runs (168 atoms): 39 to 52 s each on one H200.", "HSE06 saddle search and single point, in our DFT code, 3 runs (168 atoms): 28 to 65 s each on one H200.", "r²SCAN relaxation and single point, in our DFT code, 3 runs (168 atoms): 209 to 233 s each on 8 vCPUs (AMD EPYC, Intel Xeon).", "HSE06 relaxation and single point, in our DFT code, 3 runs (168 atoms): 21 to 29 s each on one H200.", "the whole cell's rough r²SCAN force constants, by finite differences, in our DFT code, 4 runs (168 atoms): 172 to 464 s each on one H200.", "the whole cell's rough r²SCAN force constants, by finite differences, in our DFT code (168 atoms): 203 s on one H100.", "single points in r²SCAN, HSE06, DD-PBE0, HISS, with the search for lower states, in our DFT code, 2 runs (168 atoms): 42 to 73 s each on one H100."]}